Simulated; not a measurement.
{"series": "Wet etching by HF₂⁻, with 4 further water molecules: Si–OSi(OH)₃, with OH or F on the centre", "what_changes": "the number of F groups on the centre", "about": "These values are gathered from the members' own records, and the series may have further members that aren't given here. A pair of members is compared in the methods that have both. The methods disagree on it if two put it in opposite orders, each by more than any stated margin, and it's otherwise too close to tell if one is within that margin. Signs are counted likewise. A percentage is null where the mean size is within the margin. Agreement between methods doesn't show that they're right.", "quantities": [{"quantity": "the free-energy barrier at 25 °C, in kJ/mol, as the largest rise from the separate reactants, their complex or an intermediate", "methods_and_checks": ["Each cluster is a free molecule, whose name gives the bond that breaks after a dash, or as atoms 1 and 2 of its SMILES, and one step's rate isn't a film's etch rate. The functionals' values are def2-TZVPD single points by PySCF 2.15.1, in SMD water unless another continuum is named, on B3LYP-D4's structures, which a learned potential proposed, and with B3LYP-D4's vibrations. Any CCSD(T) is Psi4 1.11's DLPNO, with MP2's correction to the basis limit and ωB97M-V's solvation. The separate reactants are the cluster alone, and the etchant with its waters, each at 1 mol/L but for water, which is pure. Every method's barrier is along the path whose top is the lowest found by ωB97M-V, though it may start from a minimum beside that path, and every method's highest free energy is on that same path, which needn't be the lowest by the other methods. These calculations missed their check against measurements. ωB97M-V's barriers are 13 kJ/mol (17%) off on average for molecules in water, and order 49 of 53 clearly different pairs rightly, but its differences are about as far off as the measured ones are large. Against films' etch rates it's 27 kJ/mol (30%) off for Si, Ge and their compounds, and 44 (54%) too low for metals' oxides. It orders only 24 of 35 clear pairs of films rightly, and wrongly makes nitride faster than silica in dilute HF, and Ge slower than Si in H₂O₂."], "members": [{"member": "Si(OH)₃–OSi(OH)₃", "note": "Associative.", "ωB97M-V": 42.8, "PBE0-D3(BJ)": 49.0, "r²SCAN-D4": 43.9, "LC-ωPBE-D3(BJ)": 48.4, "ωB97M-V in C-PCM": 43.8}, {"member": "Si(OH)₂F–OSi(OH)₃", "note": "Associative. Its record lists a doubt.", "ωB97M-V": 37.9, "PBE0-D3(BJ)": 48.2, "r²SCAN-D4": 42.6, "LC-ωPBE-D3(BJ)": 47.6}, {"member": "SiF₃–OSi(OH)₃", "note": "Associative. Its record lists a doubt.", "ωB97M-V": 21.5, "PBE0-D3(BJ)": 28.0, "r²SCAN-D4": 21.7, "LC-ωPBE-D3(BJ)": 24.8, "ωB97M-V in C-PCM": 25.1}]}, {"quantity": "the path's highest free energy above the separate reactants at 25 °C, in kJ/mol", "methods_and_checks": ["Each cluster is a free molecule, whose name gives the bond that breaks after a dash, or as atoms 1 and 2 of its SMILES, and one step's rate isn't a film's etch rate. The functionals' values are def2-TZVPD single points by PySCF 2.15.1, in SMD water unless another continuum is named, on B3LYP-D4's structures, which a learned potential proposed, and with B3LYP-D4's vibrations. Any CCSD(T) is Psi4 1.11's DLPNO, with MP2's correction to the basis limit and ωB97M-V's solvation. The separate reactants are the cluster alone, and the etchant with its waters, each at 1 mol/L but for water, which is pure. Every method's barrier is along the path whose top is the lowest found by ωB97M-V, though it may start from a minimum beside that path, and every method's highest free energy is on that same path, which needn't be the lowest by the other methods. These calculations missed their check against measurements. ωB97M-V's barriers are 13 kJ/mol (17%) off on average for molecules in water, and order 49 of 53 clearly different pairs rightly, but its differences are about as far off as the measured ones are large. Against films' etch rates it's 27 kJ/mol (30%) off for Si, Ge and their compounds, and 44 (54%) too low for metals' oxides. It orders only 24 of 35 clear pairs of films rightly, and wrongly makes nitride faster than silica in dilute HF, and Ge slower than Si in H₂O₂."], "members": [{"member": "Si(OH)₃–OSi(OH)₃", "ωB97M-V": 42.1, "PBE0-D3(BJ)": 39.1, "LC-ωPBE-D3(BJ)": 48.4, "ωB97M-V in C-PCM": 35.2}, {"member": "Si(OH)₂F–OSi(OH)₃", "ωB97M-V": 37.9, "PBE0-D3(BJ)": 36.1, "r²SCAN-D4": 24.4, "LC-ωPBE-D3(BJ)": 47.6, "ωB97M-V in C-PCM": 28.3}, {"member": "SiF₃–OSi(OH)₃", "ωB97M-V": 14.3, "PBE0-D3(BJ)": 11.1, "r²SCAN-D4": 3.5, "LC-ωPBE-D3(BJ)": 18.6, "ωB97M-V in C-PCM": 10.1}]}]}